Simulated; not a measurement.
{"material": "P6₃/mmc PtSn(10-10) on P-62m CaAgP(10-10)", "family": "metals on semiconductors and insulators", "design": {"substrate": "CaAgP", "film": "PtSn", "fit": 1}, "method": "One abrupt interface between two stoichiometric slabs in vacuum, at 0 K, with the film strained to the substrate. Indices are on the axes of each space group's standard setting. Each crystal was relaxed beforehand in r²SCAN+rVV10 in VASP. The learned potential PET-MAD ranked its faces and endings, and with D3 chose the arrangement, and but for magnetic metals and some other magnets set the film's thinning and inner displacements and each slab's far face, which DFT holds as they are. r²SCAN+rVV10 in our DFT code (PAW, 480 eV, dipole correction) relaxed up to 6 Å on each side of the interface, and the same atoms of each slab alone, for up to three pairs of endings. The values are those of the pair with the highest work of separation less the cost of its two cuts, which is the potential's less what the bare slabs gain in DFT. Band edges are those of the unstrained bulk crystals in HSE06, plus any spin–orbit shift from r²SCAN in VASP, lined up by the atoms' potentials in each slab's middle, and followed to the interface along any field there.", "check_against_measurements": {"summary": "The barriers were compared with published measurements on 249 pairs, whatever face was measured and with a pair's two barriers related by its measured gap, and were 0.45 eV off for electrons and 0.53 for holes (root mean square), with the largest misses on wide gaps. Their differences between two substrates under one metal beat predicting none, though for electrons only narrowly without the gaps of over 5 eV, but those between two metals on one substrate didn't: they were 0.44 eV off against 0.38, though 70% of those measured at 0.2 eV or more had the right sign. The works were compared with those of 62 pairs, mostly from liquid drops on ceramics or glass and then raised by 28% (the median by which the solid metals' calculated surface energies exceed their liquids' measured surface tensions), and were 0.76 J/m² too high on average, most of all on nitrides, SiC and diamond, and their differences were worse than predicting none (1.04 against 0.54 J/m²). The dipole is unchecked. Where two metals' barriers were calculated to differ by 0.65 eV or more, the measured difference was typically a third of that, so a ranking of metals is the calculation's, and may not hold in real contacts. The 25 electron barriers that were calculated at 0.6 eV or less, with 1.5 eV or more for holes, were 0.5 eV too low on average. About a fifth of the library was added after this comparison: most of its magnets, ordered alloys and semimetals, every crystal of over 24 atoms, and those with Pr, Nd or a noble gas. Eleven electron barriers with those metals, seven of them Cr's, were then 0.77 eV off, or 0.43 without Cr on BN, which was 2.2 eV too low. Three more were stopped unfinished.", "properties": {"electron barrier": {"bar": "missed, with an error in a change of substrate of 0.63 eV, against a bar of 0.40 and 1.31 for predicting no change", "least_change_taken_as_resolved": "0.65 eV"}, "hole barrier": {"bar": "missed, with an error in a change of substrate of 0.80 eV, against a bar of 0.40 and 1.71 for predicting no change", "least_change_taken_as_resolved": "0.8 eV"}}, "failed": {"a barrier's change between two metals on one substrate": "an error of 0.44 eV, against a bar of 0.40 and 0.38 for predicting no change", "work of separation": "an error in a change of 1.04 J/m², against a bar of 0.45 and 0.54 for predicting no change"}}, "known_limit": "Against measurements of liquid metals on crystals with a gap, this method's works of separation did worse than predicting no change. They are those of ideal, clean faces, and can be many times the measured ones, above all on diamond, SiC and nitrides.", "warnings": ["Nothing tests how far the two crystals would react in time, or whether this interface could be grown. Other faces, endings or oxygen contents can give very different values."], "caution": "Some of these results are doubtful; see the notes after them.", "substrate": {"formula": "CaAgP", "space_group": "P-62m", "lattice_lengths_A": [7.004, 7.004, 4.173], "face": "(10-10)", "cells_in_the_ending": 1, "outer_planes_before_relaxing": "Ag, P at 0.5 Å, Ca at 1.0 Å, Ca at 2.0 Å", "on_the_relaxed_bare_face": "each element's outermost atom lies at a depth of 0.0 Å for Ag, 0.3 Å for P and 0.5 Å for Ca", "hse06_gap_eV": 0.14, "r2scan_rvv10_gap_without_spin_orbit_coupling_eV": 0.08, "spin_orbit_coupling_included": true, "bare_ionisation_energy_eV": 3.71, "bare_electron_affinity_eV": 3.57}, "film": {"formula": "PtSn", "space_group": "P6_3/mmc", "lattice_lengths_A": [4.128, 4.128, 5.466], "face": "(10-10)", "cells_in_the_ending": 1, "outer_planes_before_relaxing": "Sn, Pt₂ at 1.2 Å, Sn at 2.4 Å", "on_the_relaxed_bare_face": "each element's outermost atom lies at a depth of 0.0 Å for Sn and 1.1 Å for Pt", "note": "The lattice lengths are the unstrained crystal's, and the bare levels the strained film's.", "bare_work_function_eV": 4.52}, "fit": "4 cells of PtSn(10-10) on 3 of CaAgP(10-10), with [1-210] along [0001], in 87.7 Å² and 172 atoms; the film is strained by +1.1% and −3.9% in the plane and +1.3% along its normal", "values": {"electron_barrier_eV": 0.31, "hole_barrier_eV": -0.17, "work_of_separation_J_per_m2": 1.57, "shortest_distance_across_A": 2.5, "interface_dipole_eV": 0.64}, "standard_errors": {"electron_barrier_eV": 0.2, "hole_barrier_eV": 0.2, "interface_dipole_eV": 0.2}, "definitions": {"electron_barrier_eV": "The substrate's conduction edge less the Fermi level.", "hole_barrier_eV": "The Fermi level less the substrate's valence edge.", "work_of_separation_J_per_m2": "The energy to part the interface into two relaxed slabs, with the film still strained.", "shortest_distance_across_A": "The shortest distance between an atom of the substrate and one of the film.", "interface_dipole_eV": "How far joining raises the film's levels against the substrate's, from where a common vacuum level puts them.", "standard_errors": "Rough allowances for tied endings, a field in a slab, charge in r²SCAN's bands or a semimetal's gap on the k-mesh. They aren't statistical, and leave out the method's own error."}, "search": ["the learned potential PET-MAD, with D3's dispersion, relaxed 30 placings of 3 pairs of endings, and has a work of separation of 1.65 J/m² for this one", "CaAgP ends, before relaxing and in one cell of its face, in Ag, P at 0.5 Å, Ca at 1.0 Å, Ca at 2.0 Å", "PtSn ends, before relaxing and in one cell of its face, in Sn, Pt₂ at 1.2 Å, Sn at 2.4 Å"], "other_endings": ["in the same DFT with CaAgP ending in Ca, P at 0.5 Å, Ag at 1.0 Å, CaAgP at 2.5 Å, which ranks 0.11 J/m² behind: electron barrier 0.24 eV, hole barrier −0.10 eV, dipole +1.87 eV and work of separation 1.44 J/m², with a bare ionisation energy of 2.55 eV for CaAgP and Sn–P nearest across (its joined cell's furthest atom, of Ca, moved 0.47 Å; less sure, for charge in r²SCAN's own bands and a negative barrier)", "in the same DFT with CaAgP ending in CaAgP, Ag at 1.5 Å, P at 2.0 Å, Ca at 2.5 Å, which ranks 0.24 J/m² behind: electron barrier 0.22 eV, hole barrier −0.08 eV, dipole +1.13 eV and work of separation 1.33 J/m², with a bare ionisation energy of 3.31 eV for CaAgP and Pt–P nearest across (its joined cell's furthest atom, of Pt, moved 1.08 Å; less sure, for charge in r²SCAN's own bands and a negative barrier)"], "bonding": "shortest distance across 2.50 Å (Sn–P, the film's atom first); contacts within 1.17 times their covalent radii and 0.7 Å of both atoms' shortest: Sn–P 3.4 per nm² at 2.50–2.68 Å, Sn–Ag 6.8 per nm² at 2.56–3.18 Å, Pt–Ag 6.8 per nm² at 2.93–3.27 Å, Sn–Ca 2.3 per nm² at 3.24 Å, Pt–Ca 3.4 per nm² at 3.38–3.44 Å", "structure": {"cell_A": [[4.173, 0.0, 0.0], [0.0, 21.012, 0.0], [0.0, 0.0, 50.4]], "symbols": "Ca Ag P Ag P Ca Ca P Ag Ca Ag P Ag P Ca Ca P Ag Ca Ag P Ag P Ca Ca P Ag Ca Ag P Ag P Ca Ca P Ag Ca Ag P Ag P Ca Ca P Ag Ca Ag P Ag P Ca Ca P Ag Ca Ag P Ag P Ca Ca P Ag Ca Ag P Ag P Ca Ca P Ag Ca Ag P Ag P Ca Ca P Ag Ca Ag P Ag P Ca Ca P Ag Ca Ag P Ag P Ca Ca P Ag Ca Ag P Ag P Ca Ca P Ag Sn Pt Pt Sn Sn Pt Pt Sn Sn Pt Pt Sn Sn Pt Pt Sn Sn Pt Pt Sn Sn Pt Pt Sn Sn Pt Pt Sn Sn Pt Pt Sn Sn Pt Pt Sn Sn Pt Pt Sn Sn Pt Pt Sn Sn Pt Pt Sn Sn Pt Pt Sn Sn Pt Pt Sn Sn Pt Pt Sn Sn Pt Pt Sn", "substrate_atoms": 108, "positions_from_the_learned_potential_A": [[4.17, 2.83, 6.63], [2.09, 5.46, 6.77], [0.0, 7.02, 6.62], [2.08, 0.91, 8.1], [2.09, 3.49, 8.5], [4.17, 5.59, 9.11], [4.17, 2.03, 10.14], [2.09, 7.0, 10.65], [2.09, 4.38, 11.11], [0.0, 6.39, 12.64], [2.09, 1.74, 12.64], [0.0, 3.5, 12.64], [2.09, 4.38, 14.16], [2.09, 0.0, 14.66], [0.0, 2.06, 15.14], [0.0, 5.56, 16.2], [2.09, 3.5, 16.68], [2.09, 0.88, 17.18], [0.0, 2.89, 18.7], [2.09, 5.25, 18.7], [0.0, 7.0, 18.7], [2.09, 0.88, 20.23], [2.09, 3.5, 20.73], [0.0, 5.56, 21.21], [0.0, 2.06, 22.27], [2.09, 7.0, 22.75], [2.09, 4.38, 23.25], [4.17, 6.37, 24.82], [2.09, 1.74, 24.88], [0.0, 3.43, 24.81], [2.09, 4.45, 26.23], [2.08, 20.92, 27.02], [4.17, 2.0, 27.6], [4.17, 5.64, 28.88], [2.08, 3.72, 28.65], [2.08, 20.79, 29.9], [4.17, 9.83, 6.63], [2.09, 12.47, 6.77], [0.0, 14.02, 6.62], [2.08, 7.92, 8.1], [2.09, 10.5, 8.5], [4.17, 12.6, 9.11], [4.17, 9.03, 10.14], [2.09, 14.01, 10.65], [2.09, 11.39, 11.11], [0.0, 13.4, 12.64], [2.09, 8.75, 12.64], [0.0, 10.51, 12.64], [2.09, 11.39, 14.16], [2.09, 7.0, 14.66], [0.0, 9.06, 15.14], [0.0, 12.56, 16.2], [2.09, 10.51, 16.68], [2.09, 7.88, 17.18], [0.0, 9.89, 18.7], [2.09, 12.25, 18.7], [0.0, 14.01, 18.7], [2.09, 7.88, 20.23], [2.09, 10.51, 20.73], [0.0, 12.56, 21.21], [0.0, 9.06, 22.27], [2.09, 14.01, 22.75], [2.09, 11.39, 23.25], [4.17, 13.43, 24.72], [2.08, 8.75, 24.72], [0.0, 10.55, 24.65], [2.08, 11.51, 26.15], [2.09, 7.05, 26.74], [4.17, 9.23, 27.1], [4.17, 12.68, 28.33], [2.08, 10.72, 28.58], [2.09, 8.27, 28.9], [4.17, 16.84, 6.63], [2.09, 19.47, 6.77], [0.0, 0.02, 6.62], [2.08, 14.92, 8.1], [2.09, 17.5, 8.5], [4.17, 19.6, 9.11], [4.17, 16.04, 10.14], [2.09, 21.01, 10.65], [2.09, 18.39, 11.11], [0.0, 20.4, 12.64], [2.09, 15.75, 12.64], [0.0, 17.51, 12.64], [2.09, 18.39, 14.16], [2.09, 14.01, 14.66], [0.0, 16.07, 15.14], [0.0, 19.57, 16.2], [2.09, 17.51, 16.68], [2.09, 14.89, 17.18], [0.0, 16.9, 18.7], [2.09, 19.25, 18.7], [0.0, 21.01, 18.7], [2.09, 14.89, 20.23], [2.09, 17.51, 20.73], [0.0, 19.57, 21.21], [0.0, 16.07, 22.27], [2.09, 21.01, 22.75], [2.09, 18.39, 23.25], [4.17, 20.46, 24.85], [2.09, 15.76, 24.73], [0.0, 17.53, 24.73], [2.09, 18.45, 26.17], [2.09, 14.02, 26.71], [4.17, 15.95, 27.19], [4.17, 19.27, 28.39], [2.08, 17.28, 28.48], [2.08, 14.95, 29.65], [4.16, 15.2, 43.78], [2.07, 16.53, 42.68], [2.08, 13.87, 42.67], [4.16, 12.57, 41.52], [2.08, 15.2, 40.31], [4.16, 16.51, 39.11], [4.17, 13.88, 39.12], [2.08, 12.57, 37.92], [4.17, 15.2, 36.72], [2.08, 16.51, 35.46], [2.08, 13.9, 35.49], [4.17, 12.64, 34.31], [2.08, 15.09, 33.01], [4.17, 16.46, 31.94], [4.17, 13.88, 31.5], [2.08, 12.25, 30.78], [4.16, 9.94, 43.78], [2.07, 11.28, 42.68], [2.08, 8.62, 42.67], [4.16, 7.32, 41.52], [2.08, 9.95, 40.31], [4.16, 11.26, 39.11], [4.17, 8.63, 39.12], [2.08, 7.32, 37.92], [4.17, 9.94, 36.72], [2.08, 11.28, 35.55], [2.08, 8.65, 35.59], [4.17, 7.33, 34.5], [2.08, 9.98, 33.21], [4.17, 11.24, 32.06], [4.17, 8.64, 32.17], [2.08, 7.26, 31.25], [4.16, 4.69, 43.78], [2.07, 6.03, 42.68], [2.08, 3.37, 42.67], [4.16, 2.06, 41.52], [2.08, 4.69, 40.31], [4.16, 6.01, 39.11], [4.17, 3.38, 39.12], [2.08, 2.06, 37.92], [4.17, 4.69, 36.72], [2.08, 5.99, 35.58], [2.08, 3.35, 35.55], [4.17, 1.98, 34.3], [2.08, 4.65, 33.21], [4.17, 5.98, 32.16], [4.17, 3.41, 32.05], [2.09, 2.38, 30.77], [4.16, 20.45, 43.78], [2.07, 0.77, 42.68], [2.08, 19.12, 42.67], [4.16, 17.82, 41.52], [2.08, 20.45, 40.31], [4.16, 0.75, 39.11], [4.17, 19.14, 39.12], [2.08, 17.82, 37.92], [4.17, 20.45, 36.72], [2.08, 0.74, 35.51], [2.08, 19.13, 35.48], [4.17, 17.84, 34.27], [2.08, 20.53, 33.06], [4.17, 0.79, 31.69], [4.17, 19.19, 31.83], [2.08, 17.82, 30.93]], "relaxed_positions_A": [[4.17, 2.83, 6.63], [2.09, 5.46, 6.77], [0.0, 7.02, 6.62], [2.08, 0.91, 8.1], [2.09, 3.49, 8.5], [4.17, 5.59, 9.11], [4.17, 2.03, 10.14], [2.09, 7.0, 10.65], [2.09, 4.38, 11.11], [0.0, 6.39, 12.64], [2.09, 1.74, 12.64], [0.0, 3.5, 12.64], [2.09, 4.38, 14.16], [2.09, 0.0, 14.66], [0.0, 2.06, 15.14], [0.0, 5.56, 16.2], [2.09, 3.5, 16.68], [2.09, 0.88, 17.18], [0.0, 2.89, 18.7], [2.09, 5.25, 18.7], [0.0, 7.0, 18.7], [2.09, 0.88, 20.23], [2.09, 3.5, 20.73], [0.0, 5.56, 21.21], [0.0, 2.06, 22.27], [2.09, 7.0, 22.75], [2.09, 4.38, 23.25], [4.17, 6.36, 24.82], [2.09, 1.74, 24.87], [-0.0, 3.43, 24.83], [2.09, 4.44, 26.24], [2.08, 20.92, 27.01], [4.17, 2.0, 27.59], [4.17, 5.64, 28.86], [2.08, 3.72, 28.68], [2.08, 20.8, 29.91], [4.17, 9.83, 6.63], [2.09, 12.47, 6.77], [0.0, 14.02, 6.62], [2.08, 7.92, 8.1], [2.09, 10.5, 8.5], [4.17, 12.6, 9.11], [4.17, 9.03, 10.14], [2.09, 14.01, 10.65], [2.09, 11.39, 11.11], [0.0, 13.4, 12.64], [2.09, 8.75, 12.64], [0.0, 10.51, 12.64], [2.09, 11.39, 14.16], [2.09, 7.0, 14.66], [0.0, 9.06, 15.14], [0.0, 12.56, 16.2], [2.09, 10.51, 16.68], [2.09, 7.88, 17.18], [0.0, 9.89, 18.7], [2.09, 12.25, 18.7], [0.0, 14.01, 18.7], [2.09, 7.88, 20.23], [2.09, 10.51, 20.73], [0.0, 12.56, 21.21], [0.0, 9.06, 22.27], [2.09, 14.01, 22.75], [2.09, 11.39, 23.25], [4.17, 13.42, 24.72], [2.09, 8.75, 24.72], [-0.0, 10.55, 24.68], [2.08, 11.49, 26.17], [2.09, 7.05, 26.76], [4.17, 9.22, 27.13], [4.17, 12.67, 28.33], [2.08, 10.7, 28.63], [2.09, 8.26, 28.94], [4.17, 16.84, 6.63], [2.09, 19.47, 6.77], [0.0, 0.02, 6.62], [2.08, 14.92, 8.1], [2.09, 17.5, 8.5], [4.17, 19.6, 9.11], [4.17, 16.04, 10.14], [2.09, 21.01, 10.65], [2.09, 18.39, 11.11], [0.0, 20.4, 12.64], [2.09, 15.75, 12.64], [0.0, 17.51, 12.64], [2.09, 18.39, 14.16], [2.09, 14.01, 14.66], [0.0, 16.07, 15.14], [0.0, 19.57, 16.2], [2.09, 17.51, 16.68], [2.09, 14.89, 17.18], [0.0, 16.9, 18.7], [2.09, 19.25, 18.7], [0.0, 21.01, 18.7], [2.09, 14.89, 20.23], [2.09, 17.51, 20.73], [0.0, 19.57, 21.21], [0.0, 16.07, 22.27], [2.09, 21.01, 22.75], [2.09, 18.39, 23.25], [4.17, 20.44, 24.84], [2.09, 15.76, 24.74], [-0.0, 17.52, 24.74], [2.09, 18.44, 26.17], [2.09, 14.01, 26.72], [4.17, 15.96, 27.21], [4.17, 19.28, 28.4], [2.08, 17.29, 28.5], [2.08, 14.92, 29.59], [4.17, 15.2, 43.81], [2.08, 16.54, 42.72], [2.08, 13.88, 42.71], [4.16, 12.57, 41.55], [2.08, 15.2, 40.35], [4.17, 16.52, 39.15], [4.17, 13.89, 39.15], [2.08, 12.57, 37.96], [4.17, 15.2, 36.76], [2.08, 16.51, 35.5], [2.08, 13.9, 35.52], [4.17, 12.65, 34.31], [2.08, 15.07, 33.03], [4.17, 16.46, 32.0], [4.17, 13.88, 31.49], [2.08, 12.29, 30.78], [4.17, 9.95, 43.81], [2.08, 11.28, 42.72], [2.08, 8.62, 42.71], [4.16, 7.32, 41.55], [2.08, 9.95, 40.35], [4.17, 11.26, 39.15], [4.17, 8.63, 39.15], [2.08, 7.32, 37.96], [4.17, 9.95, 36.76], [2.08, 11.27, 35.56], [2.08, 8.65, 35.62], [4.17, 7.34, 34.54], [2.08, 9.98, 33.2], [4.17, 11.25, 32.08], [4.17, 8.63, 32.22], [2.08, 7.25, 31.28], [4.17, 4.7, 43.81], [2.08, 6.03, 42.72], [2.08, 3.37, 42.71], [4.16, 2.07, 41.55], [2.08, 4.7, 40.35], [4.17, 6.01, 39.15], [4.17, 3.38, 39.15], [2.08, 2.07, 37.96], [4.17, 4.7, 36.76], [2.08, 5.99, 35.59], [2.08, 3.36, 35.57], [4.17, 1.97, 34.32], [2.08, 4.63, 33.21], [4.17, 5.98, 32.23], [4.17, 3.39, 32.08], [2.08, 2.37, 30.78], [4.17, 20.45, 43.81], [2.08, 0.78, 42.72], [2.08, 19.13, 42.71], [4.16, 17.83, 41.55], [2.08, 20.46, 40.35], [4.17, 0.76, 39.15], [4.17, 19.14, 39.15], [2.08, 17.83, 37.96], [4.17, 20.45, 36.76], [2.08, 0.74, 35.55], [2.08, 19.14, 35.5], [4.17, 17.84, 34.29], [2.08, 20.52, 33.07], [4.17, 0.77, 31.71], [4.17, 19.18, 31.84], [2.08, 17.8, 30.94]], "largest_force_eV_per_A": 0.024}, "notes_on_the_results": {"warnings": ["The Fermi level has reached r²SCAN's own valence band, whose carriers hold it back, so the barriers are less sure. The edges are read just behind the relaxed atoms.", "A negative barrier's size isn't reliable, since the edges were corrected after the charge had settled, and the k-mesh misses the band's extremum. It means that there is little or no barrier, and that the other is about the gap.", "The joined cell has rearranged, moving an atom of Ag in CaAgP by 1.2 Å, and another search could end elsewhere.", "The crystals have begun to react or mix, and the values include that. These atoms have lost at least half of their shortest bonds to their own crystal, and are bonded to the other: 1 Ag of CaAgP (from P to Sn)."]}, "run_times": ["structure search with the learned potential PET-MAD and D3 (172 atoms): 312 s on 16 vCPUs (AMD EPYC).", "r²SCAN+rVV10 potentials and edges of a bulk crystal in our DFT code (9 atoms): 7 s on 16 vCPUs (AMD EPYC).", "HSE06 band edges of a bulk crystal in our DFT code (9 atoms): 9 s on 16 vCPUs (AMD EPYC).", "r²SCAN+rVV10 relaxation of a slab in our DFT code, 7 runs (64 to 172 atoms): 82 to 1,169 s each on 16 vCPUs (AMD EPYC, Intel Xeon).", "r²SCAN+rVV10 single point of a slab in our DFT code, 3 runs (172 atoms): 274 to 380 s each on 60 vCPUs (AMD EPYC).", "r²SCAN+rVV10 single point of a slab in our DFT code, 4 runs (64 to 108 atoms): 70 to 276 s each on 16 vCPUs (AMD EPYC)."]}